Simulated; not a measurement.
{"formula": "Ti7Te12", "space_group": "P-1", "property": "magnetic ground state among collinear orders", "method": {"name": "r²SCAN+rVV10", "program": "dft", "known_error": "On metals with no moment on V to Ni or in an f shell in our tests, it told rightly whether a magnet has a net moment or is an antiferromagnet in 4 of 7, gave moments to 7 of 18 that have no magnetic order, and made weak magnets' moments several times too large. Its competing phases and elements may have used any of our builds. Put on one zero, their energies agreed within 0.13 meV per atom in nine of ten, but about one magnetic run in fifty ended in another state."}, "notes": ["The moments are spins alone, and a site's is that within a sphere whose radius is about 0.4 of its atom's shortest bond.", "A label such as Ti1 counts that element's sites, in the structure's order.", "The values with spin–orbit coupling rest on a further run, with no atom moved and the spins started along c. All the others leave it out.", "r²SCAN+rVV10 can give a metal moments that are too large, or that the real one lacks, and can choose the wrong order."], "caution": "Some of these results are doubtful; see the notes after them.", "structure": {"cell": {"a": 7.688, "b": 10.154, "c": 13.29, "alpha": 80.44, "beta": 89.83, "gamma": 79}, "sites": [["Ti", "1a", 0, 0, 0], ["Ti", "1d", 0.5, 0, 0], ["Ti", "2i", 0.0799, 0.6657, 0.5046], ["Ti", "2i", 0.1713, 0.3224, -0.0006], ["Ti", "2i", 0.2528, 0.9891, 0.5084], ["Ti", "2i", 0.3205, 0.7235, 0.7388], ["Ti", "2i", 0.3348, 0.6711, 0.998], ["Ti", "2i", 0.4255, 0.3274, 0.4922], ["Te", "2i", 0.0211, 0.8642, 0.6303], ["Te", "2i", 0.0636, 0.7503, 0.127], ["Te", "2i", 0.1035, 0.5811, 0.8744], ["Te", "2i", 0.132, 0.4764, 0.3718], ["Te", "2i", 0.2006, 0.1944, 0.6242], ["Te", "2i", 0.2298, 0.0785, 0.1282], ["Te", "2i", 0.27, 0.9226, 0.8692], ["Te", "2i", 0.2962, 0.8024, 0.377], ["Te", "2i", 0.3701, 0.5148, 0.6292], ["Te", "2i", 0.392, 0.418, 0.1285], ["Te", "2i", 0.4402, 0.2502, 0.8718], ["Te", "2i", 0.4541, 0.1321, 0.3679]], "relaxed_in": "r²SCAN+rVV10", "starting_structure": "a guess, made by putting other elements into another crystal's structure, and relaxing or resizing it with learned potentials"}, "values": {"magnetic_order": "antiferromagnetic", "kind_of_order_is_decided_in_this_method": true, "net_moment_μB_per_formula_unit": 0.0, "site_moments_μB": {"Ti1": [0.38, -0.38], "Ti2": [0.44, -0.44], "Ti3": [0.09, -0.09], "Ti4": [0.42, -0.42], "Ti5": [0.45, -0.45], "Ti6": [0.92, -0.92], "Ti7": [0.45, -0.45], "Ti8": [0.44, -0.44], "Te2": [0.04, -0.04], "Te3": [0.05, -0.05], "Te6": [0.05, -0.05], "Te7": [0.05, -0.05], "Te10": [0.05, -0.05], "Te11": [0.05, -0.05]}, "with_spin_orbit": {"sizes_of_spin_moments_μB": {"Ti": {"from": 0.08, "to": 0.94}}}, "without_it_on_the_same_k_points": {"sizes_of_spin_moments_μB": {"Ti": {"from": 0.08, "to": 0.93}}}, "list_of_orders": [{"order": "the ground state's order (spins opposed in none of the Ti2–Ti7 pairs at 3.78 Å, all of the Ti5–Ti5 pairs at 3.81 Å, none of the Ti5–Ti6 pairs at 3.86 Å, all of the Ti5–Ti8 pairs at 3.86 Å, all of the Ti8–Ti8 pairs at 3.86 Å, none of the Ti4–Ti6 pairs at 5.11 Å, all of the Ti6–Ti8 pairs at 5.51 Å and all of the Ti5–Ti6 pairs at 5.55 Å)", "energy_meV_per_magnetic_atom": -6.5}, {"order": "parallel spins (0.2 to 0.9 μB on only 5/6 of the Ti)", "energy_meV_per_magnetic_atom": 0}, {"order": "spins opposed in half of the Ti2–Ti7 pairs at 3.78 Å, all of the Ti5–Ti5 pairs at 3.81 Å, none of the Ti5–Ti6 pairs at 3.86 Å, all of the Ti5–Ti8 pairs at 3.86 Å, all of the Ti8–Ti8 pairs at 3.86 Å, none of the Ti4–Ti6 pairs at 5.11 Å, all of the Ti6–Ti8 pairs at 5.51 Å and all of the Ti5–Ti6 pairs at 5.55 Å (0.2 to 0.9 μB on only 5/6 of the Ti)", "energy_meV_per_magnetic_atom": 2.9}]}, "ground_state": {"method": "r²SCAN+rVV10", "program": "dft", "energy_above_hull_meV_per_atom": 25}, "notes_on_the_results": {"notes": ["By their coarse meshes of k-points, the list's energies can be several meV off.", "Spins are parallel out to 8.39 Å, and opposed in all of the Ti6–Ti6 pairs at 8.56 Å and in all at 8.60 Å. That leaves out the Ti atoms with smaller moments. The spins form (001) layers 3.4 to 6.3 Å apart, three up and three down. The pairs that Te bridges at over 140° are Ti–Te–Ti at 5.52 Å (170°) and 5.54 Å (171 to 172°), all opposed.", "This is the lowest state found from 62 collinear starts. The list's distances and energies, per magnetic atom, are from rougher runs with fewer k-points, on the structure relaxed from parallel spins. With the two compared states relaxed and with the full k-points, this state lies 14.5 meV per magnetic atom below parallel spins. The list leaves out further states, from +3.8 up. The atoms that count as magnetic here are 36% of the Ti."]}}